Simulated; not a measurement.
{"formula": "RaCoIO6", "space_group": "P312", "property": "Bader charges", "method": {"name": "r²SCAN, with Bader's analysis of the density", "program": "our DFT code", "known_error": "In our tests on over 100 crystals, our DFT code's and VASP's mean charges of an element differed by 0.01 e in the median, and by about 0.3 e at most, in perchlorates, where our DFT code's match a calculation with all the electrons."}, "notes": ["A Bader charge is not an oxidation state: in a salt it's usually smaller, and in an alloy it also counts how the atoms share the space.", "Our own script averages the atoms' charges, and gives any maximum of the density on a bond between two like atoms of a non-metal or metalloid to those atoms.", "The values leave out spin–orbit coupling.", "The remaining notes are on the crystal's structure and ground state.", "Nearly all the compounds of Ra from which the hull is built are copies of like elements' compounds, so a missing competing phase is likelier than usual.", "The gap in r²SCAN is typically 20 to 30% too narrow, by our tests."], "structure": {"cell": {"a": 5.054, "c": 6.049}, "sites": [["Ra", "1a", 0, 0, 0], ["Co", "1d", "1/3", "2/3", 0.5], ["I", "1f", "2/3", "1/3", 0.5], ["O", "6l", 0.3817, 0.002, 0.6765]], "relaxed_in": "r²SCAN", "starting_structure": "a guess, made by putting other elements into another crystal's structure, with its cell estimated from like compounds, by learned potentials and a fit to DFT's volumes"}, "values": {"mean_charges_e": {"Ra": 1.75, "Co": 1.51, "I": 3.53, "O": -1.13}, "mean_basin_volumes_Å3": {"Ra": 30.1, "Co": 7.3, "I": 8.8, "O": 14.4}}, "ground_state": {"method": "r²SCAN", "program": "our DFT code", "energy_above_hull_meV_per_atom": 0, "magnetic_order": "none"}, "run_times": {"this_property": ["Our DFT code, r²SCAN single point with Bader charges (9 atoms, 294 k-points): 47 s on 4 vCPUs (Intel Xeon)."]}}